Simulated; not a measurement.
{"series": "Wet etching by F⁻, with 3 further water molecules: M(OSiH₃)₂(OH)–OSiH₃", "what_changes": "the element M", "about": "These values are gathered from the members' own records, and the series may have further members that aren't given here. A pair of members is compared in the methods that have both. The methods disagree on it if two put it in opposite orders, each by more than any stated margin, and it's otherwise too close to tell if one is within that margin. Signs are counted likewise. A percentage is null where the mean size is within the margin. Agreement between methods doesn't show that they're right.", "quantities": [{"quantity": "the free-energy barrier at 25 °C, in kJ/mol, as the largest rise from the separate reactants, their complex or an intermediate", "methods_and_checks": ["Each cluster is a free molecule, whose name gives the bond that breaks after a dash, or as atoms 1 and 2 of its SMILES, and one step's rate isn't a film's etch rate. The functionals' values are def2-TZVPD single points by PySCF 2.15.1, in SMD water unless another continuum is named, on B3LYP-D4's structures, which a learned potential proposed, and with B3LYP-D4's vibrations. Any CCSD(T) is Psi4 1.11's DLPNO, with MP2's correction to the basis limit and ωB97M-V's solvation. The separate reactants are the cluster alone, and the etchant with its waters, each at 1 mol/L but for water, which is pure. Every method's barrier is along the path whose top is the lowest found by ωB97M-V, though it may start from a minimum beside that path, and every method's highest free energy is on that same path, which needn't be the lowest by the other methods. These calculations missed their check against measurements. ωB97M-V's barriers are 13 kJ/mol (17%) off on average for molecules in water, and order 49 of 53 clearly different pairs rightly, but its differences are about as far off as the measured ones are large. Against films' etch rates it's 27 kJ/mol (30%) off for Si, Ge and their compounds, and 44 (54%) too low for metals' oxides. It orders only 24 of 35 clear pairs of films rightly, and wrongly makes nitride faster than silica in dilute HF, and Ge slower than Si in H₂O₂.", {"for": ["Ti(OSiH₃)₂(OH)–OSiH₃", "Zr(OSiH₃)₂(OH)–OSiH₃", "Hf(OSiH₃)₂(OH)–OSiH₃"], "about": "A metal starts with at most four neighbours here, fewer than it has in many solids, and so may react far more easily than its film. Its levels include its uptake of water, which is taken to be fast, so they aren't like for like with a nonmetal's. It can take up only the case's own few waters, which it shares with any second metal, so it may still have too few."}], "members": [{"member": "Si(OSiH₃)₂(OH)–OSiH₃", "note": "Associative.", "ωB97M-V": 73.8, "PBE0-D3(BJ)": 77.0, "r²SCAN-D4": 64.8, "LC-ωPBE-D3(BJ)": 84.8, "CCSD(T)": 82.0, "ωB97M-V in C-PCM": 66.9}, {"member": "Ti(OSiH₃)₂(OH)–OSiH₃", "note": "Binding first. Its record lists a doubt.", "ωB97M-V": 41.2, "PBE0-D3(BJ)": 32.1, "r²SCAN-D4": 33.9, "LC-ωPBE-D3(BJ)": 32.3, "ωB97M-V in C-PCM": 56.6}, {"member": "Zr(OSiH₃)₂(OH)–OSiH₃", "note": "Binding first.", "ωB97M-V": 53.4, "PBE0-D3(BJ)": 47.7, "r²SCAN-D4": 51.3, "LC-ωPBE-D3(BJ)": 52.0, "ωB97M-V in C-PCM": 66.2}, {"member": "Hf(OSiH₃)₂(OH)–OSiH₃", "note": "Binding first.", "ωB97M-V": 63.5, "PBE0-D3(BJ)": 58.4, "r²SCAN-D4": 60.1, "LC-ωPBE-D3(BJ)": 62.4, "ωB97M-V in C-PCM": 76.6}], "agreement": {"margin": 4.0, "all methods": {"on_each_member's_sign": {"agree": 4, "disagree": 0}, "on_each_pair's_order": {"agree": 4, "disagree": 1, "too_close_to_tell": 1}}, "PBE0-D3(BJ) against ωB97M-V": {"on_each_member's_sign": {"agree": 4, "disagree": 0}, "on_each_pair's_order": {"agree": 6, "disagree": 0}, "mean_difference": -4.17, "mean_absolute_difference_as_percent_of_the_mean_size": 10.0, "mean_absolute_difference_in_changes_between_members_as_percent_of_their_mean_size": 34.8}, "r²SCAN-D4 against ωB97M-V": {"on_each_member's_sign": {"agree": 4, "disagree": 0}, "on_each_pair's_order": {"agree": 6, "disagree": 0}, "mean_difference": -5.45, "mean_absolute_difference_as_percent_of_the_mean_size": 9.4, "mean_absolute_difference_in_changes_between_members_as_percent_of_their_mean_size": 22.8}, "LC-ωPBE-D3(BJ) against ωB97M-V": {"on_each_member's_sign": {"agree": 4, "disagree": 0}, "on_each_pair's_order": {"agree": 6, "disagree": 0}, "mean_difference": -0.1, "mean_absolute_difference_as_percent_of_the_mean_size": 9.7, "mean_absolute_difference_in_changes_between_members_as_percent_of_their_mean_size": 55.6}, "ωB97M-V in C-PCM against ωB97M-V": {"on_each_member's_sign": {"agree": 4, "disagree": 0}, "on_each_pair's_order": {"agree": 4, "disagree": 1, "too_close_to_tell": 1}, "mean_difference": 8.6, "mean_absolute_difference_as_percent_of_the_mean_size": 20.8, "mean_absolute_difference_in_changes_between_members_as_percent_of_their_mean_size": 62.3}}}, {"quantity": "the path's highest free energy above the separate reactants at 25 °C, in kJ/mol", "methods_and_checks": ["Each cluster is a free molecule, whose name gives the bond that breaks after a dash, or as atoms 1 and 2 of its SMILES, and one step's rate isn't a film's etch rate. The functionals' values are def2-TZVPD single points by PySCF 2.15.1, in SMD water unless another continuum is named, on B3LYP-D4's structures, which a learned potential proposed, and with B3LYP-D4's vibrations. Any CCSD(T) is Psi4 1.11's DLPNO, with MP2's correction to the basis limit and ωB97M-V's solvation. The separate reactants are the cluster alone, and the etchant with its waters, each at 1 mol/L but for water, which is pure. Every method's barrier is along the path whose top is the lowest found by ωB97M-V, though it may start from a minimum beside that path, and every method's highest free energy is on that same path, which needn't be the lowest by the other methods. These calculations missed their check against measurements. ωB97M-V's barriers are 13 kJ/mol (17%) off on average for molecules in water, and order 49 of 53 clearly different pairs rightly, but its differences are about as far off as the measured ones are large. Against films' etch rates it's 27 kJ/mol (30%) off for Si, Ge and their compounds, and 44 (54%) too low for metals' oxides. It orders only 24 of 35 clear pairs of films rightly, and wrongly makes nitride faster than silica in dilute HF, and Ge slower than Si in H₂O₂.", {"for": ["Ti(OSiH₃)₂(OH)–OSiH₃", "Zr(OSiH₃)₂(OH)–OSiH₃", "Hf(OSiH₃)₂(OH)–OSiH₃"], "about": "A metal starts with at most four neighbours here, fewer than it has in many solids, and so may react far more easily than its film. Its levels include its uptake of water, which is taken to be fast, so they aren't like for like with a nonmetal's. It can take up only the case's own few waters, which it shares with any second metal, so it may still have too few."}], "members": [{"member": "Si(OSiH₃)₂(OH)–OSiH₃", "ωB97M-V": 73.8, "PBE0-D3(BJ)": 77.0, "r²SCAN-D4": 64.8, "LC-ωPBE-D3(BJ)": 84.8, "CCSD(T)": 82.0, "ωB97M-V in C-PCM": 66.9}, {"member": "Ti(OSiH₃)₂(OH)–OSiH₃", "ωB97M-V": 30.9, "PBE0-D3(BJ)": 32.1, "r²SCAN-D4": 19.7, "LC-ωPBE-D3(BJ)": 32.3, "ωB97M-V in C-PCM": 37.2}, {"member": "Zr(OSiH₃)₂(OH)–OSiH₃", "ωB97M-V": 7.4, "PBE0-D3(BJ)": 28.0, "r²SCAN-D4": 3.6, "LC-ωPBE-D3(BJ)": 21.2, "ωB97M-V in C-PCM": -21.4}, {"member": "Hf(OSiH₃)₂(OH)–OSiH₃", "ωB97M-V": -4.0, "PBE0-D3(BJ)": 16.7, "r²SCAN-D4": -6.2, "LC-ωPBE-D3(BJ)": 8.1, "ωB97M-V in C-PCM": -31.6}], "agreement": {"margin": 4.0, "all methods": {"on_each_member's_sign": {"agree": 2, "disagree": 2}, "on_each_pair's_order": {"agree": 6, "disagree": 0}}, "PBE0-D3(BJ) against ωB97M-V": {"on_each_member's_sign": {"agree": 3, "disagree": 0, "too_close_to_tell": 1}, "on_each_pair's_order": {"agree": 6, "disagree": 0}, "mean_difference": 11.4, "mean_absolute_difference_as_percent_of_the_mean_size": 39.4, "mean_absolute_difference_in_changes_between_members_as_percent_of_their_mean_size": 29.5}, "r²SCAN-D4 against ωB97M-V": {"on_each_member's_sign": {"agree": 2, "disagree": 0, "too_close_to_tell": 2}, "on_each_pair's_order": {"agree": 6, "disagree": 0}, "mean_difference": -6.55, "mean_absolute_difference_as_percent_of_the_mean_size": 22.6, "mean_absolute_difference_in_changes_between_members_as_percent_of_their_mean_size": 12.5}, "LC-ωPBE-D3(BJ) against ωB97M-V": {"on_each_member's_sign": {"agree": 3, "disagree": 0, "too_close_to_tell": 1}, "on_each_pair's_order": {"agree": 6, "disagree": 0}, "mean_difference": 9.57, "mean_absolute_difference_as_percent_of_the_mean_size": 33.0, "mean_absolute_difference_in_changes_between_members_as_percent_of_their_mean_size": 14.9}, "ωB97M-V in C-PCM against ωB97M-V": {"on_each_member's_sign": {"agree": 2, "disagree": 1, "too_close_to_tell": 1}, "on_each_pair's_order": {"agree": 6, "disagree": 0}, "mean_difference": -14.2, "mean_absolute_difference_as_percent_of_the_mean_size": 59.9, "mean_absolute_difference_in_changes_between_members_as_percent_of_their_mean_size": 49.0}}}]}